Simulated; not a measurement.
{"series": "incorporation of an adatom, as the face changes (dopant: In; its sublattice: cation sites; crystal: AlN; cover: none)", "what_changes": "the face", "about": "These values are gathered from the members' own records, and the series may have further members that aren't given here. A pair of members is compared in the methods that have both. The methods disagree on it if two put it in opposite orders, each by more than any stated margin, and it's otherwise too close to tell if one is within that margin. Signs are counted likewise. A percentage is null where the mean size is within the margin. Agreement between methods doesn't show that they're right.", "quantities": [{"quantity": "the incorporation energy, in eV", "methods_and_checks": ["Plane-wave PAW DFT on slabs in the DFT code, with no zero-point terms. A learned potential proposed the structures, r²SCAN+rVV10 converged them, and any other method is a single point on those. This sort of energy hasn't been checked against measurements. RPBE has no dispersion term, so can put a state that dispersion binds, as it does a large adsorbed molecule, far too high. The methods' agreement is therefore also counted without it."], "members": [{"member": "(10-10)", "r²SCAN+rVV10": 2.21, "HSE06-D3(BJ)": 2.28, "rev-vdW-DF2": 2.17, "RPBE": 2.25, "ωB97M-V": 2.23}, {"member": "(11-20)", "r²SCAN+rVV10": 2.72, "HSE06-D3(BJ)": 2.76, "rev-vdW-DF2": 2.66, "RPBE": 2.73}], "agreement": {"margin": 0.03, "all methods but RPBE": {"on_each_member's_sign": {"agree": 2, "disagree": 0}, "on_each_pair's_order": {"agree": 1, "disagree": 0}}, "all methods": {"on_each_member's_sign": {"agree": 2, "disagree": 0}, "on_each_pair's_order": {"agree": 1, "disagree": 0}}, "HSE06-D3(BJ) against r²SCAN+rVV10": {"on_each_member's_sign": {"agree": 2, "disagree": 0}, "on_each_pair's_order": {"agree": 1, "disagree": 0}, "mean_difference": 0.055, "mean_absolute_difference_as_percent_of_the_mean_size": 2.2, "mean_absolute_difference_in_changes_between_members_as_percent_of_their_mean_size": 5.9}, "rev-vdW-DF2 against r²SCAN+rVV10": {"on_each_member's_sign": {"agree": 2, "disagree": 0}, "on_each_pair's_order": {"agree": 1, "disagree": 0}, "mean_difference": -0.05, "mean_absolute_difference_as_percent_of_the_mean_size": 2.0, "mean_absolute_difference_in_changes_between_members_as_percent_of_their_mean_size": 3.9}, "RPBE against r²SCAN+rVV10": {"on_each_member's_sign": {"agree": 2, "disagree": 0}, "on_each_pair's_order": {"agree": 1, "disagree": 0}, "mean_difference": 0.025, "mean_absolute_difference_as_percent_of_the_mean_size": 1.0, "mean_absolute_difference_in_changes_between_members_as_percent_of_their_mean_size": 5.9}}}]}